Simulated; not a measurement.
{"property": "how strain changes a point defect's energies", "host": "silicon", "formula": "Si", "defect": "N on a site of Si paired with Sn on a site of Si", "symbol": "N_Si–Sn_Si", "method": "Plane-wave PAW DFT, in a supercell of 256 sites with one k-point away from Γ, Gaussian smearing of 0.01 eV and no symmetry, at 0 K and without vibrations, dispersion or spin–orbit coupling. Each charge starts from its own lowest site, structure and spin, which a search of many sites, rebonded shapes and random moves had found in r²SCAN and HSE06, without strain and with an older build. HSE06 relaxed the atoms to 0.005 eV/Å without strain, and to 0.01 at each strain of the series. DD-r²SCAN and r²SCAN each moved the atoms again, without strain. Each method has its own lattice and elastic constants, and its cutoff's middle is 510 eV in HSE06, 570 eV in DD-r²SCAN and 570 eV in r²SCAN. DD-r²SCAN is a dielectric-dependent global hybrid on r²SCAN, whose 8.5% of exact exchange is the inverse of r²SCAN's optical permittivity. G₀W₀ gives only the slope of the host's gap, on r²SCAN's orbitals and lattice and among 6×6×6 k-points, and warned that its gap or screening isn't converged. Each relaxed cell was searched for lower electronic states, with an open shell's net spin held. A strained one starts from the unstrained structure and magnetic order, so another form may come lower under strain. Dipoles come from the stress less the perfect supercell's, averaged over the defect's own symmetry. Charged formation energies have Kumagai and Oba's correction, with r²SCAN's static permittivity and its slope in the strain. Their dipoles take the band edge's own slope, in place of the program's estimated offset.", "known_error": "Against measurements, and as a share of their mean size, HSE06 missed the volumes of 12 dopants in Si, Ge, GaAs and diamond by 20% on average, the pressure shifts of 16 levels in Si, Ge, GaAs and InP by 19%, and the traceless dipoles of 6 defects in Si and diamond by 26%, with every clear sign right. Most of those levels' shifts are largely the band's own. No other host was checked, and so no oxide or nitride.", "definitions": "Strain and stress are positive in tension. The conventional cell's a lies along x and its b in the plane of x and y, and tensors are listed as xx, yy, zz, yz, xz and xy. The elastic dipole is minus the formation energy's slope in the strain, with the atoms' chemical potentials fixed. The relaxation volume is that energy's slope in the pressure, where 1 Å³ is 6.24 meV/GPa. It's the crystal's change of volume at a fixed number of sites. An atom's listed neighbours are only its nearest, and may leave out bonds that are over about a tenth longer. A charged defect's values depend on where its electrons go, and have the Fermi level tied to the valence band's top unless they name the conduction band. Where a strain splits either edge, dipoles and slopes take its mean, while the series takes the highest valence state and the lowest conduction one. Under biaxial strain the crystal is a film on the named plane with a free face, and under uniaxial stress a bar along the named direction with free sides, both by linear elasticity. Slopes are for the printed orientation under each equivalent plane or direction. The series takes at each sign the one that lowers the energy most, as if the defect could turn. Each charge is oriented and turned by itself, so the difference of two charges' printed slopes needn't be a level's.", "notes": ["At a biaxial strain of -2% in HSE06, the charge -1 may have changed its form, as an atom moved 0.34 Å."], "host_crystal": {"space_group": "Fd-3m", "a_b_c_Å": {"HSE06": [5.439, 5.439, 5.439], "DD-r²SCAN": [5.438, 5.438, 5.438], "r²SCAN": [5.444, 5.444, 5.444]}, "volume_per_atom_Å3": {"HSE06": 20.11, "DD-r²SCAN": 20.1, "r²SCAN": 20.17}, "bulk_modulus_GPa": {"HSE06": 98, "DD-r²SCAN": 99, "r²SCAN": 97}, "elastic_constants_in_HSE06_GPa": {"C11": 169, "C12": 63, "C44": 81}, "band_gap_eV": {"HSE06": 1.14, "DD-r²SCAN": 1.13, "r²SCAN": 0.77}, "gap_under_pressure_meV_per_GPa": {"HSE06": -17.8, "DD-r²SCAN": -17.0, "r²SCAN": -17.7, "G₀W₀": -15.4}, "dipole_to_add_per_unit_charge_for_the_conduction_band_in_HSE06_eV": [-1.7, -1.7, -1.7, 0.0, 0.0, 0.0]}, "states": [{"charge": 1, "net_spin_μB": 0, "structure_in_HSE06": {"point_group_within_0.04_Å": "3m", "in_words": "One Sn has 1 N at 2.39 Å and 3 Si at 2.57 Å, and lies 0.19 Å from a site of Si, which in the perfect crystal has 4 neighbours at a mean 2.35 Å. One N has 3 Si at 1.95 Å, and lies 0.23 Å from a site of Si, which in the perfect crystal has 4 neighbours at a mean 2.35 Å. The host's other largest moves are Si by 0.35 Å, Si by 0.35 Å and Si by 0.35 Å.", "nearest_atoms_Å": ["N -0.69 0.69 0.69", "Sn 0.69 -0.69 -0.69", "Si 0.55 1.75 1.75", "Si -1.75 1.75 -0.55", "Si -1.75 -0.55 1.75", "Si -0.69 -2.22 -2.22", "Si 2.22 0.69 -2.22", "Si 2.22 -2.22 0.69"]}, "Bader_charges_and_volumes_in_HSE06": "Sn +0.47 e and 25.1 Å³; N -2.12 e and 17.1 Å³", "elastic_dipole_eV": {"HSE06": [-8.4, -8.4, -8.4, 0.9, -0.9, -0.9], "DD-r²SCAN": [-8.2, -8.2, -8.2, 0.8, -0.8, -0.8], "r²SCAN": [-7.8, -7.8, -7.8, 0.8, -0.8, -0.8]}, "relaxation_volume_Å3": {"HSE06": -13.8, "DD-r²SCAN": -13.2, "r²SCAN": -12.9}, "relaxation_volume_with_the_Fermi_level_at_the_conduction_band_Å3": {"HSE06": -16.6, "DD-r²SCAN": -16.0, "r²SCAN": -15.7}, "slopes_of_the_formation_energy": {"meV_per_%_of_biaxial_strain": {"(0 0 1), (0 1 0), (1 0 0)": {"HSE06": 106, "DD-r²SCAN": 104, "r²SCAN": 99}}, "meV_per_%_of_strain_under_uniaxial_stress": {"[1 1 0], [1 0 1], [0 1 -1]": {"HSE06": 59, "DD-r²SCAN": 57, "r²SCAN": 55}, "[1 -1 0], [1 0 -1], [0 1 1]": {"HSE06": 40, "DD-r²SCAN": 40, "r²SCAN": 37}}}}, {"charge": 0, "net_spin_μB": 1, "structure_in_HSE06": {"point_group_within_0.04_Å": "3m", "in_words": "One Sn has 3 Si at 2.54 Å and 1 N at 2.82 Å, and lies on a site of Si, which in the perfect crystal has 4 neighbours at a mean 2.35 Å. One N has 3 Si at 1.86 Å, and lies 0.55 Å from a site of Si, which in the perfect crystal has 4 neighbours at a mean 2.35 Å. The host's other largest moves are Si by 0.38 Å, Si by 0.38 Å and Si by 0.38 Å. The largest moments, in μB, are 0.34 on Sn and 0.11 on N.", "nearest_atoms_Å": ["N -0.81 0.82 0.81", "Sn 0.81 -0.81 -0.81", "Si 0.54 1.72 1.72", "Si -1.72 1.72 -0.54", "Si -1.72 -0.54 1.72", "Si -0.59 -2.31 -2.31", "Si 2.31 0.59 -2.31", "Si 2.31 -2.31 0.59"]}, "Bader_charges_and_volumes_in_HSE06": "Sn +0.24 e and 27.3 Å³; N -2.26 e and 17.4 Å³", "elastic_dipole_eV": {"HSE06": [-7.4, -7.4, -7.4, 3.9, -3.9, -3.9], "DD-r²SCAN": [-7.1, -7.1, -7.1, 4.0, -4.0, -4.0], "r²SCAN": [-7.0, -7.0, -7.0, 3.7, -3.7, -3.7]}, "relaxation_volume_Å3": {"HSE06": -12.1, "DD-r²SCAN": -11.5, "r²SCAN": -11.7}, "slopes_of_the_formation_energy": {"meV_per_%_of_biaxial_strain": {"(0 0 1), (0 1 0), (1 0 0)": {"HSE06": 93, "DD-r²SCAN": 90, "r²SCAN": 89}}, "meV_per_%_of_strain_under_uniaxial_stress": {"[1 1 0], [1 0 1], [0 1 -1]": {"HSE06": 85, "DD-r²SCAN": 85, "r²SCAN": 81}, "[1 -1 0], [1 0 -1], [0 1 1]": {"HSE06": 2, "DD-r²SCAN": -1, "r²SCAN": 2}}}}, {"charge": -1, "net_spin_μB": 0, "structure_in_HSE06": {"point_group_within_0.04_Å": "3m", "in_words": "One Sn has 3 Si at 2.55 Å and 1 N at 2.98 Å, and lies 0.24 Å from a site of Si, which in the perfect crystal has 4 neighbours at a mean 2.35 Å. One N has 3 Si at 1.83 Å, and lies 0.87 Å from a site of Si, which in the perfect crystal has 4 neighbours at a mean 2.35 Å. The host's other largest moves are Si by 0.40 Å, Si by 0.40 Å and Si by 0.40 Å.", "nearest_atoms_Å": ["N -0.86 0.86 0.86", "Sn 0.86 -0.86 -0.86", "Si 0.64 1.60 1.60", "Si -1.60 1.60 -0.64", "Si -1.59 -0.64 1.59", "Si -0.37 -2.44 -2.44", "Si 2.44 0.37 -2.44", "Si 2.44 -2.44 0.37"]}, "Bader_charges_and_volumes_in_HSE06": "Sn +0.13 e and 27.5 Å³; N -2.31 e and 16.7 Å³", "elastic_dipole_eV": {"HSE06": [-8.3, -8.3, -8.3, 6.1, -6.1, -6.1], "DD-r²SCAN": [-8.0, -8.0, -8.0, 6.2, -6.2, -6.2], "r²SCAN": [-7.8, -7.8, -7.8, 6.0, -6.0, -6.0]}, "relaxation_volume_Å3": {"HSE06": -13.5, "DD-r²SCAN": -12.9, "r²SCAN": -12.9}, "relaxation_volume_with_the_Fermi_level_at_the_conduction_band_Å3": {"HSE06": -10.7, "DD-r²SCAN": -10.2, "r²SCAN": -10.1}, "slopes_of_the_formation_energy": {"meV_per_%_of_biaxial_strain": {"(0 0 1), (0 1 0), (1 0 0)": {"HSE06": 104, "DD-r²SCAN": 101, "r²SCAN": 99}}, "meV_per_%_of_strain_under_uniaxial_stress": {"[1 1 0], [1 0 1], [0 1 -1]": {"HSE06": 114, "DD-r²SCAN": 113, "r²SCAN": 110}, "[1 -1 0], [1 0 -1], [0 1 1]": {"HSE06": -17, "DD-r²SCAN": -18, "r²SCAN": -17}}}}], "levels": [{"transition": "(+1/0)", "above_the_valence_band_eV": {"HSE06": 0.69, "DD-r²SCAN": 0.61, "r²SCAN": 0.41}, "growth_of_its_distance_from_the_valence_band_meV_per_GPa": {"HSE06": 10, "DD-r²SCAN": 11, "r²SCAN": 8}, "growth_of_its_distance_from_the_conduction_band_meV_per_GPa": {"HSE06": -28, "DD-r²SCAN": -28, "r²SCAN": -25}}, {"transition": "(0/-1)", "above_the_valence_band_eV": {"HSE06": 0.95, "DD-r²SCAN": 0.92, "r²SCAN": 0.7}, "growth_of_its_distance_from_the_valence_band_meV_per_GPa": {"HSE06": -9, "DD-r²SCAN": -9, "r²SCAN": -8}, "growth_of_its_distance_from_the_conduction_band_meV_per_GPa": {"HSE06": -9, "DD-r²SCAN": -8, "r²SCAN": -10}}], "agreement_of_the_methods": "Each of the defect's volumes and slopes has 3 methods. Of the 17 that aren't close to zero, they agree on every sign, and their range is a median 6% of the largest size. They agree on the order of the charges' volumes.", "series_in_HSE06": {"hydrostatic_pressure": {"volume_change_%": [-1.5, 0.0, 1.5], "pressure_GPa": [1.52, 0.0, -1.42], "band_gap_eV": [1.109, 1.136, 1.162], "charge_+1": {"change_in_formation_energy_meV": [-129, 0, 122], "the_same_at_the_conduction_band_meV": [-156, 0, 148], "mean_distance_from_Sn_to_its_1_nearest_N_Å": [2.37, 2.39, 2.41], "mean_distance_from_N_to_its_3_nearest_Si_Å": [1.936, 1.947, 1.957]}, "charge_0": {"change_in_formation_energy_meV": [-117, 0, 106], "mean_distance_from_Sn_to_its_3_nearest_Si_Å": [2.534, 2.541, 2.549], "mean_distance_from_N_to_its_3_nearest_Si_Å": [1.858, 1.861, 1.865]}, "charge_-1": {"change_in_formation_energy_meV": [-130, 0, 120], "mean_distance_from_Sn_to_its_3_nearest_Si_Å": [2.541, 2.551, 2.56], "mean_distance_from_N_to_its_3_nearest_Si_Å": [1.819, 1.826, 1.833]}, "(+1/0)_above_the_valence_band_eV": [0.704, 0.692, 0.676], "(0/-1)_above_the_valence_band_eV": [0.942, 0.954, 0.968]}, "biaxial_strain_on_(0 0 1)_unless_another_is_named": {"strain_%": [-2.0, -1.0, 0.0, 1.0, 2.0], "stress_GPa": [-3.92, -1.9, 0.0, 1.8, 3.49], "volume_change_per_unit_strain": 1.26, "band_gap_eV": [0.89, 1.015, 1.136, 0.965, 0.8], "rise_of_the_valence_top_beyond_its_mean_slope_meV": [97, 46, 0, 86, 169], "what_spin–orbit_coupling_would_add_to_that_rise_meV": [0, 0, 0, -14, -15], "charge_+1": {"change_in_formation_energy_meV": [-138, -66, 0, 186, 357], "the_same_at_the_conduction_band_meV": [-384, -187, 0, 14, 21], "mean_distance_from_Sn_to_its_1_nearest_N_Å": [2.358, 2.374, 2.39, 2.407, 2.43], "mean_distance_from_N_to_its_3_nearest_Si_Å": [1.929, 1.938, 1.947, 1.955, 1.962]}, "charge_0": {"change_in_formation_energy_meV": [-240, -106, 0, 82, 145], "mean_distance_from_Sn_to_its_3_nearest_Si_Å": [2.532, 2.535, 2.541, 2.548, 2.555], "mean_distance_from_N_to_its_3_nearest_Si_Å": [1.861, 1.859, 1.861, 1.864, 1.868]}, "charge_-1": {"change_in_formation_energy_meV": [-462, -181, 0, -1, -29], "mean_distance_from_Sn_to_its_3_nearest_Si_Å": [2.547, 2.547, 2.551, 2.559, 2.569], "mean_distance_from_N_to_its_3_nearest_Si_Å": [1.818, 1.821, 1.826, 1.832, 1.838]}, "(+1/0)_above_the_valence_band_eV": [0.59, 0.651, 0.692, 0.588, 0.479], "(0/-1)_above_the_valence_band_eV": [0.732, 0.879, 0.954, 0.871, 0.781]}, "uniaxial_stress_along_[1 1 0]_unless_another_is_named": {"strain_%": [-1.0, 0.0, 1.0], "stress_GPa": [-1.76, 0.0, 1.7], "volume_change_per_unit_strain": 0.59, "band_gap_eV": [1.027, 1.136, 1.048], "rise_of_the_valence_top_beyond_its_mean_slope_meV": [74, 0, 40], "what_spin–orbit_coupling_would_add_to_that_rise_meV": [-13, 0, -5], "charge_+1": {"direction": ["[1 1 0]", null, "[1 -1 0]"], "change_in_formation_energy_meV": [14, 0, 77], "the_same_at_the_conduction_band_meV": [-95, 0, -11], "mean_distance_from_Sn_to_its_1_nearest_N_Å": [2.391, 2.39, 2.408], "mean_distance_from_N_to_its_3_nearest_Si_Å": [1.94, 1.947, 1.948]}, "charge_0": {"direction": ["[1 1 0]", null, "[1 -1 0]"], "change_in_formation_energy_meV": [-87, 0, -5], "mean_distance_from_Sn_to_its_3_nearest_Si_Å": [2.536, 2.541, 2.542], "mean_distance_from_N_to_its_3_nearest_Si_Å": [1.855, 1.861, 1.858]}, "charge_-1": {"direction": ["[1 1 0]", null, "[1 -1 0]"], "change_in_formation_energy_meV": [-191, 0, -69], "mean_distance_from_Sn_to_its_3_nearest_Si_Å": [2.546, 2.551, 2.554], "mean_distance_from_N_to_its_3_nearest_Si_Å": [1.821, 1.826, 1.827]}, "(+1/0)_above_the_valence_band_eV": [0.591, 0.692, 0.609], "(0/-1)_above_the_valence_band_eV": [0.851, 0.954, 0.89]}}, "run_times": ["HSE06 relaxation and search for lower states of the perfect supercell, in the DFT code (256 atoms): 48 s on one H200.", "HSE06 relaxation and search for lower states, in the DFT code, in which at least one calculation stopped for want of memory, 2 runs (256 atoms): 1,074 to 4,372 s each on 16 vCPUs (AMD EPYC, Intel Xeon).", "HSE06 relaxation and search for lower states, in the DFT code, 2 runs (256 atoms): 1,667 to 2,367 s each on 32 vCPUs (AMD EPYC 9755).", "HSE06 relaxations and searches for lower states under strain of the perfect supercell, in the DFT code, 4 runs (256 atoms): 83 to 147 s each on one H200.", "HSE06 relaxations and searches for lower states under strain, in the DFT code, 2 runs (256 atoms): 360 to 396 s each on one H100.", "HSE06 relaxation and search for lower states, in the DFT code (256 atoms): 2,682 s on 16 vCPUs (AMD EPYC).", "HSE06 relaxations and searches for lower states under strain, in the DFT code, in which at least one calculation stopped for want of memory (256 atoms): 3,186 s on 16 vCPUs (Intel Xeon).", "HSE06 relaxations and searches for lower states under strain, in the DFT code (256 atoms): 8,046 s on 32 vCPUs (AMD EPYC).", "HSE06 relaxation and search for lower states, in the DFT code (256 atoms): 64 s on one H100.", "DD-r²SCAN relaxation and search for lower states of the perfect supercell, in the DFT code (256 atoms): 62 s on one H200.", "DD-r²SCAN relaxation and search for lower states, in the DFT code, 3 runs (256 atoms): 70 to 87 s each on one H100.", "r²SCAN relaxation and search for lower states of the perfect supercell, in the DFT code (256 atoms): 229 s on 16 vCPUs (AMD EPYC).", "r²SCAN relaxation and search for lower states, in the DFT code, 3 runs (256 atoms): 238 to 347 s each on 16 vCPUs (AMD EPYC, Intel Xeon)."]}